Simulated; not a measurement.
{"series": "Adsorption of OHx on a free monolayer of MoSe₂", "what_changes": "the number of H", "about": "These values are gathered from the members' own records, and the series may have further members that aren't given here. A pair of members is compared in the methods that have both. The methods disagree on it if two put it in opposite orders, each by more than any stated margin, and it's otherwise too close to tell if one is within that margin. Signs are counted likewise. A percentage is null where the mean size is within the margin. Agreement between methods doesn't show that they're right.", "quantities": [{"quantity": "adsorption energy, in eV", "methods_and_checks": ["Plane-wave PAW DFT, with one adsorbate in a periodic slab's cell. A learned potential proposed the poses, r²SCAN+rVV10 relaxed the best, and the other functionals took its lowest structure, which they relaxed again on metals and left as it was elsewhere, so another form may be lower in them. Each value is for the lowest structure found in which the adsorbate stays whole, counted from the clean slab and the free adsorbate, and is negative for binding. A member that reacted in every start, or in effect in its lowest structure, is missing. Reactions weren't searched for and no barrier was calculated, so a member with no remark on a lower product may be only metastable too. Members can also differ in their cell, as each one's coverage shows, and unlike surfaces in their slab's thickness and in how fully they're ended."], "members": [{"member": "O", "note": "0.7 per nm²; O bonded to the surface's Mo at 1.98 Å, reaching below the outermost atoms; its class is unchecked against measurements", "r²SCAN+rVV10": -2.74, "rev-vdW-DF2": -3.13, "RPBE-D3": -2.28, "HSE06-D3": -2.29, "ωB97M-V": -2.38}, {"member": "OH", "note": "0.7 per nm²; O bonded to the surface's Se at 2.08 Å; the search also met a lower product of a reaction, at -0.80 eV in r²SCAN+rVV10; its class is unchecked against measurements; its own record has a doubt", "r²SCAN+rVV10": -0.6, "rev-vdW-DF2": -0.87, "RPBE-D3": -0.66, "HSE06-D3": -0.48, "ωB97M-V": -0.35}, {"member": "H2O", "note": "0.7 per nm²; no bond to the surface; its class is unchecked against measurements", "r²SCAN+rVV10": -0.15, "rev-vdW-DF2": -0.13, "RPBE-D3": -0.15, "HSE06-D3": -0.17, "ωB97M-V": -0.14}], "agreement": {"margin": 0.05, "all methods": {"on_each_member's_sign": {"agree": 3, "disagree": 0}, "on_each_pair's_order": {"agree": 3, "disagree": 0}}, "rev-vdW-DF2 against r²SCAN+rVV10": {"on_each_member's_sign": {"agree": 3, "disagree": 0}, "on_each_pair's_order": {"agree": 3, "disagree": 0}, "mean_difference": -0.213, "mean_absolute_difference_as_percent_of_the_mean_size": 19.5, "mean_absolute_difference_in_changes_between_members_as_percent_of_their_mean_size": 15.8}, "RPBE-D3 against r²SCAN+rVV10": {"on_each_member's_sign": {"agree": 3, "disagree": 0}, "on_each_pair's_order": {"agree": 3, "disagree": 0}, "mean_difference": 0.133, "mean_absolute_difference_as_percent_of_the_mean_size": 14.9, "mean_absolute_difference_in_changes_between_members_as_percent_of_their_mean_size": 20.1}, "HSE06-D3 against r²SCAN+rVV10": {"on_each_member's_sign": {"agree": 3, "disagree": 0}, "on_each_pair's_order": {"agree": 3, "disagree": 0}, "mean_difference": 0.183, "mean_absolute_difference_as_percent_of_the_mean_size": 16.9, "mean_absolute_difference_in_changes_between_members_as_percent_of_their_mean_size": 18.1}, "ωB97M-V against r²SCAN+rVV10": {"on_each_member's_sign": {"agree": 3, "disagree": 0}, "on_each_pair's_order": {"agree": 3, "disagree": 0}, "mean_difference": 0.207, "mean_absolute_difference_as_percent_of_the_mean_size": 17.8, "mean_absolute_difference_in_changes_between_members_as_percent_of_their_mean_size": 13.5}}}]}